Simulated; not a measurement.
{"formula": "Y3Ga2Sn3", "space_group": "Cmcm", "property": "Bader charges", "method": {"name": "r²SCAN, with Bader's analysis of the density", "program": "our DFT code", "known_error": "In our tests on over 100 crystals, our DFT code's and VASP's mean charges of an element differed by 0.01 e in the median, and by about 0.3 e at most, in perchlorates, where our DFT code's match a calculation with all the electrons."}, "notes": ["Sites are numbered by element in the order of the structure's list, and are given only where an element's atoms differ by 0.05 e or more.", "A Bader charge is not an oxidation state: in a salt it's usually smaller, and in an alloy it also counts how the atoms share the space.", "Our own script averages the atoms' charges, and gives any maximum of the density on a bond between two like atoms of a non-metal or metalloid to those atoms.", "Electrons between the atoms, as in an electride, count as an atom's unless the density has a maximum there.", "The values leave out spin–orbit coupling."], "values": {"mean_charges_e": {"Y": 1.55, "Ga": -0.79, "Sn": -1.02}, "charges_of_unlike_sites_e": {"Sn1": -0.89, "Sn2": -1.08}, "mean_basin_volumes_Å3": {"Y": 17.3, "Ga": 24.6, "Sn": 30.4}}, "structure": {"cell": {"a": 9.814, "b": 7.878, "c": 9.962}, "sites": [["Y", "4c", 0, 0.1395, 0.25], ["Y", "8e", 0.2999, 0, 0], ["Ga", "8f", 0, 0.1776, 0.541], ["Sn", "4c", 0, 0.5266, 0.25], ["Sn", "8g", 0.202, 0.7957, 0.25]], "relaxed_in": "r²SCAN", "starting_structure": "a guess, made by putting other elements into another crystal's structure, and relaxing or resizing it with learned potentials"}, "ground_state": {"method": "r²SCAN", "program": "our DFT code", "energy_above_hull_meV_per_atom": 43, "magnetic_order": "none"}, "run_times": {"this_property": ["Our DFT code, r²SCAN single point with Bader charges (16 atoms, 240 k-points): 18 s on 16 vCPUs (AMD EPYC)."]}}